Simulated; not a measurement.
{"formula": "Y5Pt6", "space_group": "Cmmm", "property": "orbital make-up of the electronic states", "method": {"name": "r²SCAN, with Löwdin's projections of the states", "program": "our DFT code", "known_error": "In our tests on 61 crystals, our DFT code and VASP agreed within 0.05 eV on a centre and 1 point on a share nine times in ten, but another choice of orbitals often changes a share by 10 to 60% of itself, and typically moves a centre by 0.1 eV, or by 0.3 for an early metal's d and 0.7 for a metal's p."}, "notes": ["Our DFT code projects the states on free atoms' orbitals, made orthogonal by Löwdin's method, and our own script averages over energy, so counts and shares are approximate.", "A shell's centre is the mean energy of the middle 80% of its filled states, over all its element's atoms, and its marks are the means around their 10% and 90% points. Its count includes its share of the bonds, so a formally empty shell has one too.", "Energies are from the Fermi level, and states are counted down to −12 eV, or −17 for Y 4d. A shell may have gaps between its marks, so its centre is a mean and needn't be a level. Weight in a distant band can pull a mark far out, and the centre too.", "Densities of states are of both spins, and are converged to about 5%, except beside narrow peaks and in dips. Those at the Fermi level are averaged over about 0.1 eV, so beside a steep edge they take in its tail.", "The rest of the states lies in shells that aren't named, such as most elements' outer s, or in no orbital, as between the atoms. Most metals' empty p shells aren't projected on, so their neighbours' counts and shares take in part of that weight.", "The d shell of Y is wide enough to take in part of the neighbours' states, so its weight in the filled states and at the Fermi level can be too high.", "These states are calculated without spin–orbit coupling, which would split Pt 5d."], "values": {"filled_shells": {"Y 4d": {"electrons_per_atom": 1.9, "centre_eV": -2.87, "lower_mark_eV": -5.1, "upper_mark_eV": -0.3}, "Pt 5d": {"electrons_per_atom": 9.0, "centre_eV": -3.42, "lower_mark_eV": -4.8, "upper_mark_eV": -1.9}}, "states_at_the_fermi_level_per_eV_per_atom": 0.57, "mean_states_per_eV_per_atom_in_ranges_from_the_fermi_level": {"−1.5 to 0 eV": 0.36, "−0.3 to 0 eV": 0.59, "0 to 0.3 eV": 0.56, "0 to 1.5 eV": 0.68}, "shares_at_the_fermi_level_percent": {"Y 4d": 50, "Pt 5d": 21, "the rest": 29}, "states_at_the_fermi_level_per_eV_per_atom_of_its_element": {"Y 4d": 0.63, "Pt 5d": 0.22}}, "structure": {"cell": {"a": 4.242, "b": 29.514, "c": 3.849}, "sites": [["Y", "2a", 0, 0, 0], ["Y", "4i", 0, 0.3815, 0], ["Y", "4j", 0, 0.1978, 0.5], ["Pt", "4i", 0, 0.2815, 0], ["Pt", "4j", 0, 0.1001, 0.5], ["Pt", "4j", 0, 0.4566, 0.5]], "relaxed_in": "r²SCAN", "starting_structure": "a guess, made by putting other elements into a known structure and scaling its cell"}, "ground_state": {"method": "r²SCAN", "program": "our DFT code", "energy_above_hull_meV_per_atom": 48, "magnetic_order": "none"}, "notes_on_the_results": {"notes": ["Within 1.5 eV of the Fermi level the density of states, per eV and atom and averaged over about 0.1 eV, is highest (0.84) at +0.60 eV. Within 1.5 eV of the Fermi level it is lowest (0.17) at −1.15 eV."]}, "run_times": {"this_property": ["Our DFT code, r²SCAN single point with density of states (11 atoms, 9×9×9 k-mesh, 4,352-point k-mesh for the density of states): 73 s on 16 vCPUs (AMD EPYC)."]}}